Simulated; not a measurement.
{"formula": "AcTaON2", "space_group": "P1", "property": "Bader charges", "method": {"name": "r²SCAN, with Bader's analysis of the density", "program": "our DFT code", "known_error": "In our tests on over 100 crystals, our DFT code's and VASP's mean charges of an element differed by 0.01 e in the median, and by about 0.3 e at most, in perchlorates, where our DFT code's match a calculation with all the electrons."}, "notes": ["Sites are numbered by element in the order of the structure's list, and are given only where an element's atoms differ by 0.05 e or more.", "A Bader charge is not an oxidation state: in a salt it's usually smaller, and in an alloy it also counts how the atoms share the space.", "Our own script averages the atoms' charges, and gives any maximum of the density on a bond between two like atoms of a non-metal or metalloid to those atoms.", "The values leave out spin–orbit coupling.", "The remaining notes are on the crystal's structure and ground state.", "The gap in r²SCAN is typically 20 to 30% too narrow, by our tests."], "caution": "The crystal's structure or ground state is in some doubt; see the notes after the results.", "structure": {"cell": {"a": 5.796, "b": 5.804, "c": 10.041, "alpha": 73.76, "beta": 73.62, "gamma": 60.56}, "sites": [["Ac", "1a", 0, 0, 0], ["Ac", "1a", 0.2477, 0.2518, 0.2499], ["Ac", "1a", 0.4925, 0.5001, 0.5012], ["Ac", "1a", 0.7348, 0.7544, 0.7553], ["Ta", "1a", 0.1102, 0.1408, 0.6282], ["Ta", "1a", 0.3571, 0.3914, 0.8633], ["Ta", "1a", 0.6468, 0.608, 0.1316], ["Ta", "1a", 0.8526, 0.8738, 0.3801], ["O", "1a", 0.0821, 0.9533, 0.4709], ["O", "1a", 0.2403, 0.7266, 0.215], ["O", "1a", 0.4861, 0.9749, 0.9865], ["O", "1a", 0.5595, 0.4432, 0.9853], ["N", "1a", 0.0132, 0.5097, 0.0093], ["N", "1a", 0.0175, 0.4795, 0.4812], ["N", "1a", 0.203, 0.267, 0.7565], ["N", "1a", 0.2624, 0.7391, 0.7469], ["N", "1a", 0.5331, 0.9967, 0.5141], ["N", "1a", 0.6996, 0.782, 0.2519], ["N", "1a", 0.7414, 0.2156, 0.729], ["N", "1a", 0.7576, 0.2523, 0.2521]], "relaxed_in": "r²SCAN", "starting_structure": "a guess, made by putting other elements into another crystal's structure, and relaxing or resizing it with learned potentials"}, "values": {"mean_charges_e": {"Ac": 2.17, "Ta": 2.67, "O": -1.42, "N": -1.71}, "charges_of_unlike_sites_e": {"N1": -1.74, "N2": -1.75, "N3": -1.69, "N4": -1.7, "N5": -1.67, "N6": -1.7, "N7": -1.73, "N8": -1.73}, "mean_basin_volumes_Å3": {"Ac": 20.6, "Ta": 9.6, "O": 12.5, "N": 13.5}}, "ground_state": {"method": "r²SCAN", "program": "our DFT code", "energy_above_hull_meV_per_atom": 0, "magnetic_order": "none"}, "notes_on_the_results": {"notes": ["The remaining notes are on the crystal's structure and ground state.", "Learned potentials relaxed some other structures of this formula and put them higher, and DFT didn't calculate them, so one may still be lower."]}, "run_times": {"this_property": ["Our DFT code, r²SCAN single point with Bader charges (20 atoms, 168 k-points): 22 s on 16 vCPUs (AMD EPYC)."]}}